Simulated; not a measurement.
{"series": "Ordered monolayers: R = octyl; bare Cu(100); 5.26 molecules per nm²", "what_changes": "the head", "about": "These values are gathered from the members' own records, and the series may have further members that aren't given here. A pair of members is compared in the methods that have both. The methods disagree on it if two put it in opposite orders, each by more than any stated margin, and it's otherwise too close to tell if one is within that margin. Signs are counted likewise. A percentage is null where the mean size is within the margin. Agreement between methods doesn't show that they're right.", "quantities": [{"quantity": "the energy of the equation, per molecule, in eV", "methods_and_checks": ["Plane-wave PAW DFT in VASP 6.6.1, at 0 K with no vibrations. rev-vdW-DF2 relaxed the structures, and r²SCAN+rVV10, optB88-vdW and BEEF-vdW are single points on those. These calculations missed our marks against measured monolayers, as their changes of work function are off by 69 to 87%, mostly too negative, and their energies are unchecked. A second, harder search of 55 random layers found a packing over 0.1 eV lower for 3 of them, by up to 0.3 eV (16%). It moved their changes of work function, which depend strongly on the packing, by about 0.14 eV (12%) on average, and by up to 1.6 eV."], "members": [{"member": "R–COOH → RCOO* + ½ H₂", "rev-vdW-DF2": -1.52, "r²SCAN+rVV10": -1.8, "optB88-vdW": -1.92, "BEEF-vdW": -1.05}, {"member": "R–C≡CH → RCC* + ½ H₂", "rev-vdW-DF2": -1.61, "r²SCAN+rVV10": -1.92, "optB88-vdW": -1.79, "BEEF-vdW": -1.04}, {"member": "R–NH₂ → RNH₂*", "note": "Not every molecule has a bond to the face, going by distances.", "rev-vdW-DF2": -1.25, "r²SCAN+rVV10": -1.36, "optB88-vdW": -1.54, "BEEF-vdW": -0.83}, {"member": "R–OH → RO* + ½ H₂", "rev-vdW-DF2": -1.03, "r²SCAN+rVV10": -1.26, "optB88-vdW": -1.36, "BEEF-vdW": -0.48}, {"member": "R–PO(OH)₂ → RPO₃* + H₂", "note": "This layer is overcrowded: in rev-vdW-DF2 that of 3.94 per nm², at -1.86 eV a molecule, is lower even per area.", "rev-vdW-DF2": -0.91, "r²SCAN+rVV10": -1.36, "optB88-vdW": -1.34, "BEEF-vdW": -0.1}, {"member": "R–PO(OH)₂ → RPO₃H* + ½ H₂", "note": "A proton has passed between the cell's heads, which hold 0 and 2 acidic H, so the equation gives only their average form.", "rev-vdW-DF2": -2.29, "r²SCAN+rVV10": -2.61, "optB88-vdW": -2.7, "BEEF-vdW": -1.65}, {"member": "R–SH → RS* + ½ H₂", "rev-vdW-DF2": -2.01, "r²SCAN+rVV10": -2.28, "optB88-vdW": -2.25, "BEEF-vdW": -1.53}], "agreement": {"margin": 0.1, "all methods": {"on_each_member's_sign": {"agree": 6, "disagree": 0, "too_close_to_tell": 1}, "on_each_pair's_order": {"agree": 17, "disagree": 1, "too_close_to_tell": 3}}, "r²SCAN+rVV10 against rev-vdW-DF2": {"on_each_member's_sign": {"agree": 7, "disagree": 0}, "on_each_pair's_order": {"agree": 17, "disagree": 0, "too_close_to_tell": 4}, "mean_difference": -0.281, "mean_absolute_difference_as_percent_of_the_mean_size": 18.5, "mean_absolute_difference_in_changes_between_members_as_percent_of_their_mean_size": 19.2}, "optB88-vdW against rev-vdW-DF2": {"on_each_member's_sign": {"agree": 7, "disagree": 0}, "on_each_pair's_order": {"agree": 19, "disagree": 0, "too_close_to_tell": 2}, "mean_difference": -0.326, "mean_absolute_difference_as_percent_of_the_mean_size": 21.5, "mean_absolute_difference_in_changes_between_members_as_percent_of_their_mean_size": 18.6}, "BEEF-vdW against rev-vdW-DF2": {"on_each_member's_sign": {"agree": 6, "disagree": 0, "too_close_to_tell": 1}, "on_each_pair's_order": {"agree": 20, "disagree": 0, "too_close_to_tell": 1}, "mean_difference": 0.563, "mean_absolute_difference_as_percent_of_the_mean_size": 37.1, "mean_absolute_difference_in_changes_between_members_as_percent_of_their_mean_size": 24.8}}}, {"quantity": "the change of work function, in eV", "methods_and_checks": ["Plane-wave PAW DFT in VASP 6.6.1, at 0 K with no vibrations. rev-vdW-DF2 relaxed the structures, and r²SCAN+rVV10, optB88-vdW and BEEF-vdW are single points on those. These calculations missed our marks against measured monolayers, as their changes of work function are off by 69 to 87%, mostly too negative, and their energies are unchecked. A second, harder search of 55 random layers found a packing over 0.1 eV lower for 3 of them, by up to 0.3 eV (16%). It moved their changes of work function, which depend strongly on the packing, by about 0.14 eV (12%) on average, and by up to 1.6 eV."], "members": [{"member": "R–COOH → RCOO* + ½ H₂", "rev-vdW-DF2": -0.82, "r²SCAN+rVV10": -0.84, "optB88-vdW": -0.73, "BEEF-vdW": -0.63}, {"member": "R–C≡CH → RCC* + ½ H₂", "rev-vdW-DF2": -1.99, "r²SCAN+rVV10": -2.03, "optB88-vdW": -1.89, "BEEF-vdW": -1.85}, {"member": "R–NH₂ → RNH₂*", "note": "Not every molecule has a bond to the face, going by distances.", "rev-vdW-DF2": -2.18, "r²SCAN+rVV10": -2.22, "optB88-vdW": -2.16, "BEEF-vdW": -2.1}, {"member": "R–OH → RO* + ½ H₂", "rev-vdW-DF2": -1.31, "r²SCAN+rVV10": -1.31, "optB88-vdW": -1.25, "BEEF-vdW": -1.14}, {"member": "R–PO(OH)₂ → RPO₃* + H₂", "note": "This layer is overcrowded: in rev-vdW-DF2 that of 3.94 per nm², at -1.86 eV a molecule, is lower even per area.", "rev-vdW-DF2": 0.32, "r²SCAN+rVV10": 0.45, "optB88-vdW": 0.4, "BEEF-vdW": 0.57}, {"member": "R–PO(OH)₂ → RPO₃H* + ½ H₂", "note": "A proton has passed between the cell's heads, which hold 0 and 2 acidic H, so the equation gives only their average form.", "rev-vdW-DF2": -0.89, "r²SCAN+rVV10": -0.91, "optB88-vdW": -0.83, "BEEF-vdW": -0.71}, {"member": "R–SH → RS* + ½ H₂", "rev-vdW-DF2": -1.57, "r²SCAN+rVV10": -1.61, "optB88-vdW": -1.51, "BEEF-vdW": -1.4}], "agreement": {"margin": 0.3, "all methods": {"on_each_member's_sign": {"agree": 7, "disagree": 0}, "on_each_pair's_order": {"agree": 18, "disagree": 0, "too_close_to_tell": 3}}, "r²SCAN+rVV10 against rev-vdW-DF2": {"on_each_member's_sign": {"agree": 7, "disagree": 0}, "on_each_pair's_order": {"agree": 18, "disagree": 0, "too_close_to_tell": 3}, "mean_difference": -0.00429, "mean_absolute_difference_as_percent_of_the_mean_size": 3.2, "mean_absolute_difference_in_changes_between_members_as_percent_of_their_mean_size": 5.8}, "optB88-vdW against rev-vdW-DF2": {"on_each_member's_sign": {"agree": 7, "disagree": 0}, "on_each_pair's_order": {"agree": 18, "disagree": 0, "too_close_to_tell": 3}, "mean_difference": 0.0671, "mean_absolute_difference_as_percent_of_the_mean_size": 5.2, "mean_absolute_difference_in_changes_between_members_as_percent_of_their_mean_size": 3.0}, "BEEF-vdW against rev-vdW-DF2": {"on_each_member's_sign": {"agree": 7, "disagree": 0}, "on_each_pair's_order": {"agree": 18, "disagree": 0, "too_close_to_tell": 3}, "mean_difference": 0.169, "mean_absolute_difference_as_percent_of_the_mean_size": 13.0, "mean_absolute_difference_in_changes_between_members_as_percent_of_their_mean_size": 5.9}}}]}